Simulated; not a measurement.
{"material": "Pa-3 MgSe₂(100) on Fm-3m MnO(100)", "family": "junctions of semiconductors and insulators", "design": {"substrate": "MnO", "film": "MgSe2", "fit": 1}, "method": "One abrupt interface between two stoichiometric slabs in vacuum, at 0 K, with the film strained to the substrate. Indices are on the axes of each space group's standard setting. Each crystal was relaxed beforehand in r²SCAN+rVV10 in VASP. The learned potential PET-MAD ranked its faces and endings, and with D3 chose the arrangement, and but for magnetic metals and some other magnets set the film's thinning and inner displacements and each slab's far face, which DFT holds as they are. r²SCAN+rVV10 in our DFT code (PAW, 480 eV, dipole correction) relaxed up to 6 Å on each side of the interface, and the same atoms of each slab alone, for up to three pairs of endings. The values are those of the pair with the highest work of separation less the cost of its two cuts, which is the potential's less what the bare slabs gain in DFT. Band edges are those of the unstrained bulk crystals in HSE06, plus any spin–orbit shift from r²SCAN in VASP, lined up by the atoms' potentials in each slab's middle, and followed to the interface along any field there.", "check_against_measurements": {"summary": "The valence offsets were compared with published measurements on 103 pairs, whatever face was measured, and the conduction offsets on 40, many of them derived from measured gaps. They were 0.91 and 0.93 eV off (root mean square). Half of the valence offsets were within 0.38 eV, but 19 missed by over 1 eV, and the worst by 3.9 eV. Sorted afterwards, those with a face that is said to be made neutral by a partly filled plane, or with a warning of a field, did no better than predicting no change, and those with a gap of over 6 eV were about 1.2 eV off. The work and the dipole are unchecked. About a fifth of the library was added after this comparison: most of its magnets, ordered alloys and semimetals, every crystal of over 24 atoms, and those with Pr, Nd or a noble gas.", "properties": {"valence offset": {"bar": "missed, with a mean error in a change of 0.92 eV, against a bar of 0.35 and 1.76 for predicting no change", "least_change_taken_as_resolved": "0.95 eV"}, "conduction offset": {"bar": "missed, with a mean error in a change of 0.70 eV, against a bar of 0.35 and 1.42 for predicting no change", "least_change_taken_as_resolved": "0.95 eV"}}}, "known_limit": "Our DFT code often warns that a k-mesh, which is shifted off Γ, lacks the crystal's symmetry. For 107 bulk crystals with that warning, the HSE06 gaps were within 0.1 eV of VASP's. Its effect on the slabs is untested.", "warnings": ["HSE06 can miss a magnet's gap by over 1 eV. It makes those of iron(III)'s and chromium(III)'s oxides too wide, and those of manganese(II)'s compounds too narrow.", "Nothing tests how far the two crystals would react in time, or whether this interface could be grown. Other faces, endings or oxygen contents can give very different values."], "substrate": {"formula": "MnO", "space_group": "Fm-3m", "lattice_lengths_A": [4.399, 4.399, 4.399], "face": "(100)", "cells_in_the_ending": 1, "outer_planes_before_relaxing": "Mn₂O₂, Mn₂O₂ at 2.2 Å", "on_the_relaxed_bare_face": "each element's outermost atom lies at a depth of 0.0 Å for O and 0.0 Å for Mn", "space_group_note": "The group is that without the spins. The cell was relaxed in a magnetic order of lower symmetry.", "hse06_gap_eV": 3.01, "r2scan_rvv10_gap_without_spin_orbit_coupling_eV": 1.68, "spin_orbit_coupling_included": false, "bare_ionisation_energy_eV": 5.03, "bare_electron_affinity_eV": 2.02}, "film": {"formula": "MgSe2", "space_group": "Pa-3", "lattice_lengths_A": [6.441, 6.441, 6.441], "face": "(100)", "cells_in_the_ending": 1, "outer_planes_before_relaxing": "Se₂, Mg₂ at 0.7 Å, Se₂ at 1.4 Å", "on_the_relaxed_bare_face": "each element's outermost atom lies at a depth of 0.0 Å for Se and 1.0 Å for Mg", "note": "The lattice lengths are the unstrained crystal's, and the bare levels the strained film's.", "hse06_gap_eV": 2.67, "r2scan_rvv10_gap_without_spin_orbit_coupling_eV": 2.09, "spin_orbit_coupling_included": true, "bare_ionisation_energy_eV": 5.9, "bare_electron_affinity_eV": 3.23}, "fit": "1 cell of MgSe₂(100) on 2 of MnO(100), with [001] along [01-1], in 38.7 Å² and 108 atoms; the film is strained by −2.5% and −4.4% in the plane and +2.6% along its normal", "values": {"valence_offset_eV": -0.63, "conduction_offset_eV": -0.97, "work_of_separation_J_per_m2": 0.58, "shortest_distance_across_A": 2.79, "interface_dipole_eV": 0.23, "alignment": "staggered (type II), with the lower conduction edge in MgSe₂ and the higher valence edge in MnO"}, "standard_errors": {}, "definitions": {"valence_offset_eV": "The film's valence edge less the substrate's.", "conduction_offset_eV": "The film's conduction edge less the substrate's.", "work_of_separation_J_per_m2": "The energy to part the interface into two relaxed slabs, with the film still strained.", "shortest_distance_across_A": "The shortest distance between an atom of the substrate and one of the film.", "interface_dipole_eV": "How far joining raises the film's levels against the substrate's, from where a common vacuum level puts them."}, "search": ["the learned potential PET-MAD, with D3's dispersion, relaxed 32 placings, and has a work of separation of 0.56 J/m² for this one", "MnO ends, before relaxing and in one cell of its face, in Mn₂O₂, Mn₂O₂ at 2.2 Å", "MgSe₂ ends, before relaxing and in one cell of its face, in Se₂, Mg₂ at 0.7 Å, Se₂ at 1.4 Å", "the potential has no spin, and was given Mg in place of Mn", "in the search, magnetic MnO kept its bulk's structure throughout"], "other_endings": [], "bonding": "shortest distance across 2.79 Å (Se–Mn, the film's atom first); contacts within 1.17 times their covalent radii and 0.7 Å of both atoms' shortest: Se–Mn 5.2 per nm² at 2.79–2.80 Å", "magnetism": ["bulk MnO is antiferromagnetic, with 4.4 µB on Mn, which came lowest from 3 collinear starts in VASP's r²SCAN before it was relaxed, by 50 meV for each magnetic atom; longer and non-collinear orders weren't tried, and the real crystal's may differ", "in our DFT code's spheres, which differ from VASP's, its magnetic atoms nearest the interface have 4.1 µB on Mn, against 4.1 µB on Mn at the bare face; inside the slab they have 4.2 µB on Mn", "MnO's cells are counted as magnetic ones, and its slab's moments needn't cancel", "with spins started as in the bulk, the joined cell has 0.0 µB, and its parts 0.0"], "moments_of_the_structures_atoms_bohr_magnetons": [4.16, 0.04, -4.16, -0.04, 4.16, -0.01, -4.16, 0.01, 4.16, 0.0, -4.16, -0.0, 4.16, -0.0, -4.16, 0.0, 4.16, -0.0, -4.16, 0.0, 4.16, -0.0, -4.16, -0.0, 4.15, -0.0, -4.16, 0.0, 4.12, 0.02, -4.12, -0.0, 4.08, -0.03, -4.12, 0.03, 4.16, 0.04, -4.16, -0.04, 4.16, -0.01, -4.16, 0.01, 4.16, 0.0, -4.16, -0.0, 4.16, -0.0, -4.16, 0.0, 4.16, 0.0, -4.16, -0.0, 4.16, 0.0, -4.16, 0.0, 4.16, -0.0, -4.15, 0.0, 4.08, 0.0, -4.08, -0.02, 4.12, -0.02, -4.08, 0.02, -0.0, 0.0, 0.0, -0.0, -0.0, 0.0, -0.0, 0.0, 0.0, -0.0, 0.0, 0.0, -0.0, 0.0, 0.0, -0.0, -0.0, 0.0, -0.0, 0.0, 0.0, -0.0, 0.0, -0.0, -0.0, 0.0, 0.0, -0.0, 0.0, -0.0, -0.01, 0.01, -0.0, 0.0, -0.01, 0.01], "structure": {"cell_A": [[0.0, 6.158, 0.0], [-6.282, 0.0, 0.0], [0.0, 0.0, 51.84]], "symbols": "Mn O Mn O Mn O Mn O Mn O Mn O Mn O Mn O Mn O Mn O Mn O Mn O Mn O Mn O Mn O Mn O Mn O Mn O Mn O Mn O Mn O Mn O Mn O Mn O Mn O Mn O Mn O Mn O Mn O Mn O Mn O Mn O Mn O Mn O Mn O Mn O Se Se Mg Mg Se Se Se Se Mg Mg Se Se Se Se Mg Mg Se Se Se Se Mg Mg Se Se Se Se Mg Mg Se Se Se Se Mg Mg Se Se", "substrate_atoms": 72, "positions_from_the_learned_potential_A": [[-3.14, 5.66, 6.67], [-1.57, 1.04, 6.67], [-3.14, 2.58, 6.67], [-1.57, 4.12, 6.67], [-1.57, 1.1, 8.87], [-3.14, 2.64, 8.87], [-1.57, 4.18, 8.87], [-3.14, 5.72, 8.87], [-3.14, 2.7, 11.07], [-1.57, 4.24, 11.07], [-3.14, 5.78, 11.07], [-1.57, 1.16, 11.07], [-1.57, 4.3, 13.27], [-3.14, 5.84, 13.27], [-1.57, 1.23, 13.27], [-3.14, 2.76, 13.27], [-3.14, 5.91, 15.47], [-1.57, 1.29, 15.47], [-3.14, 2.83, 15.47], [-1.57, 4.37, 15.47], [-1.57, 1.35, 17.66], [-3.14, 2.89, 17.66], [-1.57, 4.43, 17.66], [-3.14, 5.97, 17.66], [-3.14, 2.95, 19.86], [-1.57, 4.49, 19.86], [-3.14, 6.03, 19.86], [-1.57, 1.41, 19.86], [-1.57, 4.56, 22.06], [-3.14, 6.1, 22.06], [-1.57, 1.48, 22.06], [-3.14, 3.02, 22.06], [-3.14, -0.0, 24.26], [-1.57, 1.54, 24.26], [-3.14, 3.08, 24.26], [-1.57, 4.62, 24.26], [-6.28, 5.66, 6.67], [-4.71, 1.04, 6.67], [-6.28, 2.58, 6.67], [-4.71, 4.12, 6.67], [-4.71, 1.1, 8.87], [-6.28, 2.64, 8.87], [-4.71, 4.18, 8.87], [-6.28, 5.72, 8.87], [-6.28, 2.7, 11.07], [-4.71, 4.24, 11.07], [-6.28, 5.78, 11.07], [-4.71, 1.16, 11.07], [-4.71, 4.3, 13.27], [-6.28, 5.84, 13.27], [-4.71, 1.23, 13.27], [-6.28, 2.76, 13.27], [-6.28, 5.91, 15.47], [-4.71, 1.29, 15.47], [-6.28, 2.83, 15.47], [-4.71, 4.37, 15.47], [-4.71, 1.35, 17.66], [-6.28, 2.89, 17.66], [-4.71, 4.43, 17.66], [-6.28, 5.97, 17.66], [-6.28, 2.95, 19.86], [-4.71, 4.49, 19.86], [-6.28, 6.03, 19.86], [-4.71, 1.41, 19.86], [-4.71, 4.56, 22.06], [-6.28, 6.1, 22.06], [-4.71, 1.48, 22.06], [-6.28, 3.02, 22.06], [0.0, 0.0, 24.26], [-4.71, 1.54, 24.26], [0.0, 3.08, 24.26], [-4.71, 4.62, 24.26], [-2.5, 5.62, 45.17], [-0.66, 2.54, 45.16], [-0.14, 0.19, 44.17], [-3.02, 3.27, 44.17], [-3.82, 0.81, 43.72], [-5.62, 3.88, 43.71], [-2.45, 3.96, 41.7], [-0.71, 0.88, 41.7], [-6.25, 3.3, 41.08], [-3.19, 0.22, 41.08], [-3.82, 2.63, 40.31], [-5.62, 5.71, 40.31], [-2.47, 5.71, 38.45], [-0.68, 2.63, 38.45], [-0.01, 0.2, 37.73], [-3.15, 3.28, 37.73], [-3.82, 0.86, 37.01], [-5.62, 3.94, 37.01], [-2.48, 3.93, 35.15], [-0.68, 0.86, 35.15], [-0.01, 3.28, 34.43], [-3.15, 0.2, 34.43], [-3.82, 2.63, 33.71], [-5.62, 5.71, 33.71], [-2.46, 5.7, 31.87], [-0.69, 2.62, 31.87], [-0.03, 0.2, 31.13], [-3.12, 3.29, 31.13], [-3.85, 0.86, 30.49], [-5.59, 3.94, 30.48], [-2.48, 3.88, 28.48], [-0.67, 0.8, 28.48], [-6.18, 3.27, 28.03], [-3.25, 0.19, 28.03], [-3.78, 2.54, 26.99], [-5.64, 5.62, 26.99]], "relaxed_positions_A": [[-3.14, 5.66, 6.67], [-1.57, 1.04, 6.67], [-3.14, 2.58, 6.67], [-1.57, 4.12, 6.67], [-1.57, 1.1, 8.87], [-3.14, 2.64, 8.87], [-1.57, 4.18, 8.87], [-3.14, 5.72, 8.87], [-3.14, 2.7, 11.07], [-1.57, 4.24, 11.07], [-3.14, 5.78, 11.07], [-1.57, 1.16, 11.07], [-1.57, 4.3, 13.27], [-3.14, 5.84, 13.27], [-1.57, 1.23, 13.27], [-3.14, 2.76, 13.27], [-3.14, 5.91, 15.47], [-1.57, 1.29, 15.47], [-3.14, 2.83, 15.47], [-1.57, 4.37, 15.47], [-1.57, 1.35, 17.66], [-3.14, 2.89, 17.66], [-1.57, 4.43, 17.66], [-3.14, 5.97, 17.66], [-3.14, 2.95, 19.87], [-1.57, 4.49, 19.87], [-3.14, 6.03, 19.87], [-1.57, 1.41, 19.87], [-1.57, 4.56, 22.08], [-3.14, 6.1, 22.07], [-1.57, 1.48, 22.08], [-3.14, 3.01, 22.06], [-3.14, 0.01, 24.22], [-1.56, 1.53, 24.24], [-3.12, 3.1, 24.3], [-1.58, 4.61, 24.24], [-6.28, 5.66, 6.67], [-4.71, 1.04, 6.67], [-6.28, 2.58, 6.67], [-4.71, 4.12, 6.67], [-4.71, 1.1, 8.87], [-6.28, 2.64, 8.87], [-4.71, 4.18, 8.87], [-6.28, 5.72, 8.87], [-6.28, 2.7, 11.07], [-4.71, 4.24, 11.07], [-6.28, 5.78, 11.07], [-4.71, 1.16, 11.07], [-4.71, 4.3, 13.27], [-6.28, 5.84, 13.27], [-4.71, 1.23, 13.27], [-6.28, 2.76, 13.27], [-6.28, 5.91, 15.47], [-4.71, 1.29, 15.47], [-6.28, 2.83, 15.47], [-4.71, 4.37, 15.47], [-4.71, 1.35, 17.66], [-6.28, 2.89, 17.66], [-4.71, 4.43, 17.66], [-6.28, 5.97, 17.66], [-6.28, 2.95, 19.87], [-4.71, 4.49, 19.87], [-6.28, 6.03, 19.87], [-4.71, 1.42, 19.87], [-4.71, 4.56, 22.08], [-6.28, 6.09, 22.06], [-4.71, 1.48, 22.08], [-6.28, 3.02, 22.07], [-0.02, 0.02, 24.3], [-4.72, 1.53, 24.22], [0.0, 3.09, 24.22], [-4.7, 4.61, 24.22], [-2.49, 5.62, 45.18], [-0.66, 2.54, 45.18], [-0.14, 0.2, 44.18], [-3.02, 3.28, 44.18], [-3.82, 0.81, 43.73], [-5.61, 3.89, 43.73], [-2.45, 3.96, 41.71], [-0.7, 0.88, 41.71], [-6.25, 3.3, 41.09], [-3.18, 0.23, 41.1], [-3.82, 2.63, 40.33], [-5.61, 5.71, 40.33], [-2.47, 5.71, 38.47], [-0.68, 2.64, 38.47], [-0.0, 0.21, 37.74], [-3.14, 3.29, 37.74], [-3.82, 0.86, 37.02], [-5.61, 3.94, 37.02], [-2.47, 3.94, 35.16], [-0.68, 0.86, 35.16], [-0.0, 3.29, 34.44], [-3.15, 0.21, 34.44], [-3.82, 2.63, 33.72], [-5.61, 5.71, 33.72], [-2.47, 5.7, 31.87], [-0.68, 2.62, 31.87], [-0.04, 0.21, 31.1], [-3.11, 3.29, 31.1], [-3.84, 0.86, 30.46], [-5.59, 3.94, 30.46], [-2.48, 3.89, 28.47], [-0.67, 0.81, 28.47], [-6.18, 3.26, 27.98], [-3.25, 0.18, 27.98], [-3.77, 2.53, 26.96], [-5.66, 5.61, 26.96]], "largest_force_eV_per_A": 0.079}, "run_times": ["structure search with the learned potential PET-MAD and D3 (108 atoms): 121 s on 16 vCPUs (Intel Xeon).", "r²SCAN+rVV10 potentials and edges of a bulk crystal in our DFT code, 2 runs (4 to 12 atoms): 5 to 12 s each on 16 vCPUs (AMD EPYC, Intel Xeon).", "HSE06 band edges of a bulk crystal in our DFT code, 2 runs (4 to 12 atoms): 9 to 14 s each on 16 vCPUs (AMD EPYC).", "r²SCAN+rVV10 relaxation of a slab in our DFT code, 3 runs (36 to 108 atoms): 45 to 1,356 s each on 16 vCPUs (AMD EPYC, Intel Xeon).", "r²SCAN+rVV10 single point of a slab in our DFT code, 3 runs (36 to 108 atoms): 44 to 530 s each on 16 vCPUs (AMD EPYC, Intel Xeon)."]}